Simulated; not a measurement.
{"series": "Adsorption of Hf(NEt2)4 on metals with adsorbed O", "what_changes": "the metal, with its usual cover of O", "about": "These values are gathered from the members' own records, and the series may have further members that aren't given here. A pair of members is compared in the methods that have both. The methods disagree on it if two put it in opposite orders, each by more than any stated margin, and it's otherwise too close to tell if one is within that margin. Signs are counted likewise. A percentage is null where the mean size is within the margin. Agreement between methods doesn't show that they're right.", "quantities": [{"quantity": "adsorption energy, in eV", "methods_and_checks": ["Plane-wave PAW DFT, with one adsorbate in a periodic slab's cell. A learned potential proposed the poses, r²SCAN+rVV10 relaxed the best, and the other functionals took its lowest structure, which they relaxed again on metals and left as it was elsewhere, so another form may be lower in them. Each value is for the lowest structure found in which the adsorbate stays whole, counted from the clean slab and the free adsorbate, and is negative for binding. A member that reacted in every start, or in effect in its lowest structure, is missing. Reactions weren't searched for and no barrier was calculated, so a member with no remark on a lower product may be only metastable too. Members can also differ in their cell, as each one's coverage shows, and unlike surfaces in their slab's thickness and in how fully they're ended."], "members": [{"member": "Mo(110), with half a layer of O in threefold hollows (2×1)", "note": "0.6 per nm²; Hf bonded to the surface's O at 2.37 Å; the search also met a lower product of a reaction, at -2.35 eV in r²SCAN+rVV10; its class is unchecked against measurements; its own record has a doubt", "r²SCAN+rVV10": -2.18, "rev-vdW-DF2": -1.68, "vdW-DF2": -1.09}, {"member": "Ru(0001), with a quarter layer of O in hcp hollows (2×2)", "note": "0.6 per nm²; Hf bonded to the surface's O at 2.28 Å; its class is unchecked against measurements", "r²SCAN+rVV10": -3.16, "rev-vdW-DF2": -2.59, "vdW-DF2": -1.83}, {"member": "W(110), with half a layer of O in threefold hollows (2×1)", "note": "0.6 per nm²; Hf bonded to the surface's O at 2.80 Å; its class is unchecked against measurements", "r²SCAN+rVV10": -1.87, "rev-vdW-DF2": -1.55, "vdW-DF2": -1.31}], "agreement": {"margin": 0.05, "all methods": {"on_each_member's_sign": {"agree": 3, "disagree": 0}, "on_each_pair's_order": {"agree": 2, "disagree": 1}}, "rev-vdW-DF2 against r²SCAN+rVV10": {"on_each_member's_sign": {"agree": 3, "disagree": 0}, "on_each_pair's_order": {"agree": 3, "disagree": 0}, "mean_difference": 0.463, "mean_absolute_difference_as_percent_of_the_mean_size": 19.3, "mean_absolute_difference_in_changes_between_members_as_percent_of_their_mean_size": 19.4}, "vdW-DF2 against r²SCAN+rVV10": {"on_each_member's_sign": {"agree": 3, "disagree": 0}, "on_each_pair's_order": {"agree": 2, "disagree": 1}, "mean_difference": 0.993, "mean_absolute_difference_as_percent_of_the_mean_size": 41.3, "mean_absolute_difference_in_changes_between_members_as_percent_of_their_mean_size": 59.7}}}]}